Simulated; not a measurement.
{"formula": "Fr4TcO5", "space_group": "I4", "property": "relaxed structure and formation energy", "method": {"name": "r²SCAN", "program": "dft", "known_error": "On oxides and halides in our tests, it missed measured formation enthalpies by 0.07 eV per atom and volumes by 1% on average."}, "notes": ["A learned potential took the relaxation's first steps, and DFT finished it. No distortion of lower symmetry was looked for, except any that an order of spins or orbitals brings, so the crystal may be unstable against one.", "The values with spin–orbit coupling rest on a further run, with no atom moved and the spins started along c. All the others leave it out.", "The hull is built from a list of measured and predicted phases of these elements, in the same method. Most of those were relaxed by a learned potential and then loosely by DFT, which in a few left the potential's cell as it was.", "The density takes Tc's mass number as 98.", "A label such as O1 counts that element's sites, in the structure's order.", "The formation energy is relative to bcc Fr (a calculated form, as the solid has never been made), hcp Tc and O₂ molecules.", "Our list of phases has no other structure of this formula, so none was compared.", "Nearly all the compounds of Fr from which the hull is built are copies of like elements' compounds, so a missing competing phase is likelier than usual.", "r²SCAN can choose the wrong magnetic order, or give one to a crystal that really has none."], "caution": "Some of these results are doubtful; see the notes after them.", "structure": {"cell": {"a": 8.988, "c": 6.173}, "sites": [["Fr", "8c", 0.1105, 0.3013, 0], ["Tc", "2a", 0, 0, 0.4503], ["O", "2a", 0, 0, 0.1665], ["O", "8c", 0.0662, 0.1922, 0.5325]], "relaxed_in": "r²SCAN", "before_relaxation": {"source": "a guess, made by putting other elements into another crystal's structure, with its cell estimated from like compounds, by learned potentials and a fit to DFT's volumes", "space_group": "I4", "cell": {"a": 8.888, "c": 6.231}, "sites": [["Fr", "8c", 0.1069, 0.2988, 0], ["Tc", "2a", 0, 0, 0.4603], ["O", "2a", 0, 0, 0.1689], ["O", "8c", 0.0669, 0.1994, 0.5345]]}}, "values": {"formation_energy_eV_per_atom": -1.598, "energy_above_hull_meV_per_atom": 0, "band_gap_eV": 0.75, "gap_is_direct": false, "least_direct_gap_eV": 0.81, "density_g_per_cm3": 7.13, "volume_Å3_per_atom": 24.93, "magnetic_order": "ferromagnetic", "kind_of_order_is_decided_in_this_method": false, "net_moment_μB_per_formula_unit": 1.0, "formation_energy_with_spin_orbit_eV_per_atom": -1.605, "band_gap_with_spin_orbit_eV": 0.75, "dimensions_of_bonding": 3, "is_polar": true, "nearest_neighbours_Å": {"Tc–O": 1.75, "Fr–O": 2.91}, "neighbours": {"Fr": "6 O (4 at 2.91 to 3.07, 1 at 3.45 and 1 at 3.95 Å) and 2 Tc at 3.94 and 4.01 Å [3 more O at 4.44 to 4.49 Å]", "Tc": "5 O (1 at 1.75 and 4 at 1.90 Å) [TcO₅ square pyramid]", "O1": "1 Tc at 1.75 Å and 4 Fr at 3.06 Å", "O2": "1 Tc at 1.90 Å and 5 Fr (3 at 2.91 to 3.07, 1 at 3.45 and 1 at 3.95 Å)"}, "lowest_mixture_of_other_formulas": [{"formula": "Fr2TcO4", "space_group": "Pnma", "share_of_atoms": 0.7, "formation_energy_eV_per_atom": -1.811, "structure_is_by_analogy": true}, {"formula": "Fr2O", "space_group": "R-3m", "share_of_atoms": 0.3, "formation_energy_eV_per_atom": -1.058, "structure_is_by_analogy": true}], "energy_above_that_mixture_meV_per_atom": -13}, "notes_on_the_results": {"notes": ["The lowest orders that were compared lie within 1 meV per magnetic atom of each other, so in this method the crystal would order only below about 10 K, if at all, unless other pairs of spins couple more strongly.", "The relaxed crystal is itself among the listed phases, one built by analogy with a form of Cs₄TcO₅.", "Technetium and francium have no stable isotopes, so this crystal is radioactive.", "The magnetic order is undecided, since the lowest states are too close to rank with confidence.", "The gap depends on the order: in r²SCAN and on the same k-points, another state, with opposed spins and no net moment, has a gap that is 0.08 eV wider.", "The band gap is indirect, from Γ to a point near k = (0.38, 0.11, 0). At their nearest, the two edges' k-points lie 0.28 Å⁻¹ apart. Both edges of the gap belong to the majority spin. The least direct gap within one spin lies at a point near k = (0.27, 0.07, 0). Here k is in the reciprocal axes of the conventional cell.", "Without a U, the gap in r²SCAN of a compound with moments on an open d shell can be several times too narrow."]}, "run_times": {"relaxation_and_ground_state": ["The learned potential PET-MAD, first guess at the structure, which DFT may not use (10 atoms): 9 s on 4 vCPUs (AMD EPYC).", "r²SCAN single point, 8 runs: from 12 s (10 atoms, 45 k-points, light settings) to 2.0 min (10 atoms, 192 k-points, spin-polarised) on 4 vCPUs, summing to 6.6 min.", "r²SCAN single point, 3 runs (spin-polarised): from 43 s (20 atoms, 32 k-points, light settings) to 2.9 min (20 atoms, 108 k-points) on 16 vCPUs (Intel Xeon), summing to 4.6 min.", "r²SCAN relaxation (10 atoms, 96 k-points, spin-polarised, 8 steps): 50 s on 16 vCPUs (AMD EPYC).", "r²SCAN single point with band energies, 3 runs (10 atoms, 6×6×6 k-mesh, spin-polarised): from 34 s (bands at 92 k-points) to 56 s (bands at 26 k-points) on 16 vCPUs, summing to 2.3 min.", "r²SCAN single point with band energies (10 atoms, 45 k-points, bands at 17 k-points, spin-polarised): 82 s on 4 vCPUs (Intel Xeon).", "r²SCAN+SOC single point with band energies (10 atoms, 45 k-points, bands at 17 k-points): 87 s on 16 vCPUs (Intel Xeon).", "Together these used 3.0 vCPU-hours."]}}